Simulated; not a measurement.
{"series": "Adsorption of HBr on hexagonal La₂O₃(0001)", "what_changes": "how the surface is ended", "about": "These values are gathered from the members' own records, and the series may have further members that aren't given here. A pair of members is compared in the methods that have both. The methods disagree on it if two put it in opposite orders, each by more than any stated margin, and it's otherwise too close to tell if one is within that margin. Signs are counted likewise. A percentage is null where the mean size is within the margin. Agreement between methods doesn't show that they're right.", "quantities": [{"quantity": "adsorption energy, in eV", "methods_and_checks": ["Plane-wave PAW DFT, with one adsorbate in a periodic slab's cell. A learned potential proposed the poses, r²SCAN+rVV10 relaxed the best, and the other functionals took its lowest structure, which they relaxed again on metals and left as it was elsewhere, so another form may be lower in them. Each value is for the lowest structure found in which the adsorbate stays whole, counted from the clean slab and the free adsorbate, and is negative for binding. A member that reacted in every start, or in effect in its lowest structure, is missing. Reactions weren't searched for and no barrier was calculated, so a member with no remark on a lower product may be only metastable too. Members can also differ in their cell, as each one's coverage shows, and unlike surfaces in their slab's thickness and in how fully they're ended."], "members": [{"member": "bare hexagonal La₂O₃(0001)", "note": "0.8 per nm²; Br bonded to the surface's La at 3.37 Å; the search also met a lower product of a reaction, at -2.11 eV in r²SCAN+rVV10; its class is unchecked against measurements", "r²SCAN+rVV10": -0.32, "rev-vdW-DF2": -0.27, "RPBE-D3": -0.22, "HSE06-D3": -0.39, "ωB97M-V": -0.3}, {"member": "fluorinated hexagonal La₂O₃(0001), with 15.0 F per nm²", "note": "0.8 per nm²; Br bonded to the surface's La at 3.34 Å, hydrogen-bonded; counted from a metastable form of the clean slab; the search also met a lower product of a reaction, at -0.62 eV in r²SCAN+rVV10; its class is unchecked against measurements", "r²SCAN+rVV10": -0.39, "rev-vdW-DF2": -0.32, "RPBE-D3": -0.27, "HSE06-D3": -0.42, "ωB97M-V": -0.37}, {"member": "hydroxylated hexagonal La₂O₃(0001), with 10.0 OH per nm²", "note": "0.8 per nm²; Br partly bonded to the surface's La at 3.72 Å; counted from a metastable form of the clean slab; the search also met a lower product of a reaction, at -2.41 eV in r²SCAN+rVV10; its class is unchecked against measurements", "r²SCAN+rVV10": -0.34, "rev-vdW-DF2": -0.27, "RPBE-D3": -0.25, "HSE06-D3": -0.38, "ωB97M-V": -0.33}], "agreement": {"margin": 0.05, "all methods": {"on_each_member's_sign": {"agree": 3, "disagree": 0}, "on_each_pair's_order": {"agree": 0, "disagree": 0, "too_close_to_tell": 3}}, "rev-vdW-DF2 against r²SCAN+rVV10": {"on_each_member's_sign": {"agree": 3, "disagree": 0}, "on_each_pair's_order": {"agree": 0, "disagree": 0, "too_close_to_tell": 3}, "mean_difference": 0.0633, "mean_absolute_difference_as_percent_of_the_mean_size": 18.1, "mean_absolute_difference_in_changes_between_members_as_percent_of_their_mean_size": null}, "RPBE-D3 against r²SCAN+rVV10": {"on_each_member's_sign": {"agree": 3, "disagree": 0}, "on_each_pair's_order": {"agree": 0, "disagree": 0, "too_close_to_tell": 3}, "mean_difference": 0.103, "mean_absolute_difference_as_percent_of_the_mean_size": 29.5, "mean_absolute_difference_in_changes_between_members_as_percent_of_their_mean_size": null}, "HSE06-D3 against r²SCAN+rVV10": {"on_each_member's_sign": {"agree": 3, "disagree": 0}, "on_each_pair's_order": {"agree": 0, "disagree": 0, "too_close_to_tell": 3}, "mean_difference": -0.0467, "mean_absolute_difference_as_percent_of_the_mean_size": 13.3, "mean_absolute_difference_in_changes_between_members_as_percent_of_their_mean_size": null}, "ωB97M-V against r²SCAN+rVV10": {"on_each_member's_sign": {"agree": 3, "disagree": 0}, "on_each_pair's_order": {"agree": 1, "disagree": 0, "too_close_to_tell": 2}, "mean_difference": 0.0167, "mean_absolute_difference_as_percent_of_the_mean_size": 4.8, "mean_absolute_difference_in_changes_between_members_as_percent_of_their_mean_size": null}}}]}